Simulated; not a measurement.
{"formula": "BiAuO3", "space_group": "Pbcm", "property": "a calculation that gave no result", "of": {"calculation": "a search for hops in a learned potential", "settings": {"ion": "O", "by": "interstitial"}}, "method": {"name": "a search for hops in a learned potential, for the crystal as relaxed in r²SCAN", "program": "UPET 0.3.1, and the DFT code"}, "caution": "The crystal's structure or ground state is in some doubt; see the notes after the results.", "structure": {"cell": {"a": 4.057, "b": 13.06, "c": 5.599}, "sites": [["Bi", "4d", 0.2044, 0.0765, 0.25], ["Au", "4d", 0.4119, 0.8293, 0.25], ["O", "4c", 0.3461, 0.25, 0], ["O", "8e", 0.2299, 0.5732, 0.5109]], "relaxed_in": "r²SCAN", "starting_structure": "a guess, made by putting other elements into another crystal's structure, and relaxing or resizing it with learned potentials"}, "ground_state": {"method": "r²SCAN", "program": "dft", "energy_above_hull_meV_per_atom": 5, "magnetic_order": "none"}, "notes_on_the_results": {"notes": ["No barrier is given for interstitial O, since the search in the learned potential failed to reach the saddle of a hop that may decide the barrier, and a second search, in PET-OMat, gave no sound path either. So DFT had no sound path to calculate. The search ran in the learned potential PET-MAD, in a supercell of 80 atoms that repeats every 9.9 Å, with the crystal's lattice held. The interstitial and its saddles were then relaxed again in a cell of 320 atoms (17.2 Å), whose energies are given. The potential has no notion of charge. The interstitial can rest in several forms. Form A is a pair of O atoms 2.55 Å apart that share one O2 site. Form B, which is 0.43 eV higher, is at (0.66, 0.03, 0.04), with 1 O at 1.44 Å. Form C, which is 0.61 eV higher, is at (0.08, 0.53, 0.00), with 1 O at 1.43 Å. Form D, which is 0.60 eV higher, is a pair of O atoms 1.39 Å apart that share one O1 site. Energies are counted from the interstitial's lowest form. The interstitial's lowest hops are one from form A to form A, in which 3 atoms move together, by 1.39, 1.39 and 1.20 Å, with its saddle at 0.22 eV (0.41 in the smaller cell); one from form A to form A, in which 3 atoms move, but not in step, by 1.74, 1.45 and 1.39 Å, at 1.02 eV; one from form A to form B, in which 2 atoms move together, by 1.39 and 0.80 Å, at 1.23 eV (0.99 in the smaller cell); one from form A to form A, in which 4 atoms move, but not in step, by 2.23, 2.00, 1.45 and 1.39 Å, at 1.43 eV (1.13 in the smaller cell). Of 40 candidate hops, 4 were followed to a saddle. As the potential relaxes them, without DFT, the hops that it followed to a saddle cross the crystal along c at 1.02 eV, which is at best an upper limit. That figure doesn't count as a value. Halfway along, and roughly relaxed by the potential in the smaller cell, 2 hops whose saddles weren't reached lie at 0.17 eV and 0.37 eV. The search broke down there, so that is no result. One of their bands had its highest image at 2.14 eV when given up, which is no result either. The search was then repeated with PET-OMat as the potential. As the potential relaxes them, without DFT, the hops that it followed to a saddle cross the crystal along a at 0.62 eV, which is at best an upper limit. That figure doesn't count as a value. Halfway along, and roughly relaxed by the potential in the smaller cell, one hop whose saddle wasn't reached lies at 0.28 eV. The search broke down there, so that is no result. Its band had its highest image at 3.20 eV when given up, which is no result either. Every barrier, place, length and energy here, but the perfect crystal's, comes from structures that the learned potential relaxed and DFT didn't. Fixed settings of the search for hops, unless a run says otherwise: BFGS relaxes the defect's forms to 0.015 eV/Å or for 150 steps, whichever comes first. Each hop is first relaxed halfway along, in up to 5 of the roomiest ways past the atoms in between. Only hops that may bear on a barrier, and a few more, get a band, by one of those ways. Another way gets one only if its middle lies below that band's top, so a lower way can be missed. A band starts with 5 to 9 images between its ends, and has springs of 1 eV/Å² and the improved tangent. FIRE moves it to 0.3 eV/Å or for 25 steps, and then, with its top image climbing and looser limits for the others, to 0.04 eV/Å or for 80 steps. A band that passes a resting place is split there. A top image that hasn't settled is then moved on its own, by BFGS. A hop is given up if its ends relax to other places, if over 0.12 eV/Å is left on its top image, or if an atom jumps over 2.2 Å between images. In a larger cell BFGS relaxes each form and saddle to 0.01 eV/Å or for 110 steps, with a saddle kept from moving along its unstable mode, or along its band if none is found. It counts as lost there if its fastest atom's distance to one of its 4 nearest neighbours changes by over 0.3 Å. Any band still running 120 minutes into the search is stopped, and so is any relaxation at 180 minutes. Fixed settings of the denser bands in PET-MAD: up to 12 hops that still have no saddle, and may decide the easiest path or the barrier that was asked for, get such bands from two starts, and keep the lower. Those have 7 to 35 images between their ends, whatever number the run has set, and springs of 5 eV/Å². FIRE moves them whole for up to 250 steps, and only then do their top images climb, by BFGS. They are given up 220 minutes into the search, and in this potential the search's other two limits on time are 180 minutes longer than usual. Within one search, any second potential only recalculates the energies, with no atom moved, and its figures aren't given here.", "The remaining notes are on the crystal's structure and ground state.", "In our tests on compounds of Rh, Ir, Pd, Pt or Au with oxygen or a halogen, so narrow a gap in r²SCAN was typically 45 to 65% narrower than HSE06's, which may itself be too wide."]}, "run_times": {"this_calculation": ["The learned potential PET-MAD, relaxations and nudged elastic bands for an interstitial's hops, then single points of the smaller cell in PET-OMat (81 atoms, at least 4 paths, minima and saddles relaxed again with 321 atoms): 3.9 h on 16 vCPUs (AMD EPYC).", "The learned potential PET-OMat, relaxations and nudged elastic bands for an interstitial's hops, then single points of the smaller cell in PET-MAD (81 atoms, at least 8 paths, minima and saddles relaxed again with 321 atoms): 4.1 h on 16 vCPUs (AMD EPYC).", "Together these used 129 vCPU-hours."]}}